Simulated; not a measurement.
{"formula": "Fr4As2O5", "space_group": "Cm", "property": "orbital make-up of the electronic states", "method": {"name": "r²SCAN+rVV10, with Löwdin's projections of the states", "program": "our DFT code", "known_error": "In our tests on 61 crystals, our DFT code and VASP agreed within 0.05 eV on a centre and 1 point on a share nine times in ten, but another choice of orbitals often changes a share by 10 to 60% of itself, and typically moves a centre by 0.1 eV, or by 0.3 for an early metal's d and 0.7 for a metal's p."}, "notes": ["Our DFT code projects the states on free atoms' orbitals, made orthogonal by Löwdin's method, and our own script averages over energy, so counts and shares are approximate.", "A shell's centre is the mean energy of the middle 80% of its filled states, over all its element's atoms, and its marks are the means around their 10% and 90% points. Its count includes its share of the bonds, so a formally empty shell has one too.", "What a shell has below the lowest energy that is counted, as in the 2s bands of N, O and F, is left out, so its count can be short.", "Energies are from the valence-band top, and states are counted down to −12 eV, or −17 for As 4s. A shell may have gaps between its marks, so its centre is a mean and needn't be a level. Weight in a distant band can pull a mark far out, and the centre too.", "The shares of the highest filled and the lowest empty state are means over any states that are degenerate with them. Those within 0.3 eV can differ, since a flatter band nearby can outweigh that state.", "The values leave out spin–orbit coupling.", "The remaining notes are on the crystal's structure and ground state.", "Nearly all the compounds of Fr from which the hull is built are copies of like elements' compounds, so a missing competing phase is likelier than usual.", "The gap in r²SCAN+rVV10 is typically 20 to 30% too narrow, by our tests."], "caution": "Some of these results are doubtful; see the notes after them.", "values": {"filled_shells": {"As 4s": {"electrons_per_atom": 1.2, "centre_eV": -7.28, "lower_mark_eV": -10.0, "upper_mark_eV": -0.5}, "As 4p": {"electrons_per_atom": 1.9, "centre_eV": -3.66, "lower_mark_eV": -6.7, "upper_mark_eV": -0.5}, "O 2p": {"electrons_per_atom": 5.1, "centre_eV": -2.48, "lower_mark_eV": -6.3, "upper_mark_eV": -0.9}}, "shares_within_0.3_eV_of_the_valence_band_top_percent": {"O 2p": 59, "As 4p": 19, "As 4s": 12, "the rest": 10}, "shares_within_0.3_eV_of_the_conduction_band_bottom_percent": {"As 4p": 23, "O 2p": 11, "As 4s": 4, "the rest": 62}, "shares_of_the_highest_filled_state_percent": {"O 2p": 59, "As 4p": 19, "As 4s": 13, "the rest": 9}, "shares_of_the_lowest_empty_state_percent": {"As 4p": 23, "O 2p": 10, "As 4s": 4, "the rest": 63}}, "structure": {"cell": {"a": 10.609, "b": 6.866, "c": 7.952, "beta": 100.36}, "sites": [["Fr", "2a", 0, 0, 0], ["Fr", "2a", -0.0028, 0, 0.495], ["Fr", "2a", 0.3283, 0, 0.8266], ["Fr", "2a", 0.6642, 0, 0.1635], ["As", "2a", 0.3633, 0, 0.3303], ["As", "2a", 0.6413, 0, 0.6766], ["O", "2a", 0.5271, 0, 0.4712], ["O", "4b", 0.0919, 0.3018, 0.7829], ["O", "4b", 0.3837, 0.1971, 0.2028]], "relaxed_in": "r²SCAN+rVV10", "starting_structure": "a guess, made by putting other elements into another crystal's structure, with its cell estimated from like compounds, by learned potentials and a fit to DFT's volumes"}, "ground_state": {"method": "r²SCAN+rVV10", "program": "our DFT code", "energy_above_hull_meV_per_atom": 50, "magnetic_order": "none"}, "notes_on_the_results": {"notes": ["The rest of the states lies in shells that aren't named, such as most elements' outer s, or in no orbital, as between the atoms. At the conduction-band bottom it is so large that the named shells are a poor description. Most metals' empty p shells aren't projected on, so their neighbours' counts and shares take in part of that weight."]}, "run_times": {"this_property": ["Our DFT code, r²SCAN+rVV10 single point with density of states (11 atoms, 100 k-points, 700-point k-mesh for the density of states): 40 s on 16 vCPUs (AMD EPYC)."]}}